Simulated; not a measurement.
{"series": "Adsorption of the monoaminosilanes on hydroxylated wurtzite ZnO(0001), with 5.6 bridging OH per nm²", "what_changes": "the amino group", "about": "These values are gathered from the members' own records, and the series may have further members that aren't given here. A pair of members is compared in the methods that have both. The methods disagree on it if two put it in opposite orders, each by more than any stated margin, and it's otherwise too close to tell if one is within that margin. Signs are counted likewise. A percentage is null where the mean size is within the margin. Agreement between methods doesn't show that they're right.", "quantities": [{"quantity": "adsorption energy, in eV", "methods_and_checks": ["Plane-wave PAW DFT, with one adsorbate in a periodic slab's cell. A learned potential proposed the poses, r²SCAN+rVV10 relaxed the best, and the other functionals took its lowest structure, which they relaxed again on metals and left as it was elsewhere, so another form may be lower in them. Each value is for the lowest structure found in which the adsorbate stays whole, counted from the clean slab and the free adsorbate, and is negative for binding. A member that reacted in every start, or in effect in its lowest structure, is missing. Reactions weren't searched for and no barrier was calculated, so a member with no remark on a lower product may be only metastable too. Members can also differ in their cell, as each one's coverage shows, and unlike surfaces in their slab's thickness and in how fully they're ended."], "members": [{"member": "SiH3(NMe2)", "note": "0.9 per nm²; Si bonded to the surface's O at 1.72 Å, with 6 Zn–O bonds of the slab opened; its class is unchecked against measurements", "r²SCAN+rVV10": -1.84, "rev-vdW-DF2": -1.49, "RPBE-D3": -1.77, "HSE06-D3": -1.91, "ωB97M-V": -1.69}, {"member": "SiH3(NiPr2)", "note": "0.9 per nm²; Si bonded to the surface's O at 1.70 Å, with 5 Zn–O bonds of the slab opened; the search also met a lower product of a reaction, at -2.16 eV in r²SCAN+rVV10; its class is unchecked against measurements", "r²SCAN+rVV10": -1.49, "rev-vdW-DF2": -1.3, "RPBE-D3": -1.58, "HSE06-D3": -1.65, "ωB97M-V": -1.25}, {"member": "SiH3(NSi2H6)", "note": "0.9 per nm²; Si bonded to the surface's O at 1.75 Å, with 5 Zn–O bonds of the slab opened; the search also met a lower product of a reaction, at -2.57 eV in r²SCAN+rVV10; its class is unchecked against measurements", "r²SCAN+rVV10": -1.64, "rev-vdW-DF2": -1.17, "RPBE-D3": -1.53, "HSE06-D3": -1.93, "ωB97M-V": -1.27}], "agreement": {"margin": 0.05, "all methods": {"on_each_member's_sign": {"agree": 3, "disagree": 0}, "on_each_pair's_order": {"agree": 1, "disagree": 1, "too_close_to_tell": 1}}, "rev-vdW-DF2 against r²SCAN+rVV10": {"on_each_member's_sign": {"agree": 3, "disagree": 0}, "on_each_pair's_order": {"agree": 2, "disagree": 1}, "mean_difference": 0.337, "mean_absolute_difference_as_percent_of_the_mean_size": 20.3, "mean_absolute_difference_in_changes_between_members_as_percent_of_their_mean_size": 80.0}, "RPBE-D3 against r²SCAN+rVV10": {"on_each_member's_sign": {"agree": 3, "disagree": 0}, "on_each_pair's_order": {"agree": 2, "disagree": 0, "too_close_to_tell": 1}, "mean_difference": 0.03, "mean_absolute_difference_as_percent_of_the_mean_size": 5.4, "mean_absolute_difference_in_changes_between_members_as_percent_of_their_mean_size": 57.1}, "HSE06-D3 against r²SCAN+rVV10": {"on_each_member's_sign": {"agree": 3, "disagree": 0}, "on_each_pair's_order": {"agree": 2, "disagree": 0, "too_close_to_tell": 1}, "mean_difference": -0.173, "mean_absolute_difference_as_percent_of_the_mean_size": 10.5, "mean_absolute_difference_in_changes_between_members_as_percent_of_their_mean_size": 62.9}, "ωB97M-V against r²SCAN+rVV10": {"on_each_member's_sign": {"agree": 3, "disagree": 0}, "on_each_pair's_order": {"agree": 2, "disagree": 0, "too_close_to_tell": 1}, "mean_difference": 0.253, "mean_absolute_difference_as_percent_of_the_mean_size": 15.3, "mean_absolute_difference_in_changes_between_members_as_percent_of_their_mean_size": 62.9}}}]}